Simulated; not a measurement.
{"material": "amorphous As₃₈Ge₂₂Se₂₈.₄Te₁₁.₆", "family": "chalcogenide glasses", "design": {"Ge": 22, "As": 38, "Sb": 0, "Si": 0, "Ga": 0, "chalcogens": {"Se": 71, "Te": 29}}, "nominal_atomic_percent": {"As": 38, "Ge": 22, "Se": 28.4, "Te": 11.6}, "method": "One small cell of this glass, which a learned potential quenched from the melt. r²SCAN-D3 in the DFT code relaxed the atoms without spin, in a cell whose volume the potential had set, and HSE06 was run on the result. A gap lies between a cell's highest filled and lowest empty levels at Γ. The gap without tail states leaves about four orbitals per hundred atoms out of each band. The formation energy is from the elements' crystals, with no correction. The quench is many orders of magnitude faster than any real melt's, and the glass has no hydrogen or pores, so a deposited film may be denser or lighter. This composition may crystallise or unmix when it is really melted. In tests r²SCAN-D3 lowered the potential's resting cells by 20 to 75 meV/atom, so the potential's structures are approximate.", "check_against_measurements": "None of these values has been checked against measurements.", "atoms_in_the_cell": {"As": 30, "Ge": 18, "Se": 23, "Te": 9}, "shows_crystalline_order": false, "formation_energy_ev_per_atom": -0.009, "r2scan_gap_ev": 0.448, "r2scan_gap_without_tail_states_ev": 1.189, "hse06_gap_ev": 0.705, "hse06_gap_without_tail_states_ev": 1.552, "relaxation": {"converged": true, "steps": 13, "energy_change_ev": -2.153, "largest_force_left_ev_per_angstrom": 0.058}, "structure_from_the_learned_potential": {"cubic_cell_side_angstrom": 13.301, "positions_angstrom": {"As": [[2.182, 9.218, 8.727], [0.846, 8.243, 11.575], [6.491, 7.632, 13.174], [13.215, 9.844, 7.925], [2.715, 11.969, 0.901], [3.574, 9.848, 5.589], [5.63, 12.288, 3.457], [5.863, 2.828, 11.376], [3.147, 11.239, 7.62], [5.748, 8.166, 8.518], [3.182, 12.786, 3.202], [12.742, 10.221, 12.039], [0.9, 11.805, 6.73], [9.514, 8.262, 7.83], [13.107, 10.54, 1.215], [0.288, 8.468, 5.928], [1.313, 10.394, 4.71], [2.693, 7.846, 6.746], [3.128, 9.532, 1.378], [6.448, 11.776, 1.142], [12.988, 3.062, 11.684], [4.214, 6.959, 12.462], [12.946, 12.978, 9.461], [9.705, 7.044, 5.655], [1.565, 4.636, 11.712], [0.478, 3.212, 7.65], [3.084, 9.146, 12.233], [3.536, 1.87, 2.53], [7.808, 6.937, 9.144], [2.859, 2.978, 4.666]], "Ge": [[10.773, 11.069, 1.756], [11.321, 8.693, 4.698], [3.856, 2.545, 8.371], [6.63, 6.591, 3.592], [12.086, 1.322, 1.463], [7.879, 11.265, 8.534], [5.056, 4.162, 4.727], [11.974, 3.206, 3.897], [5.603, 9.457, 1.309], [7.732, 8.415, 11.143], [5.887, 1.402, 3.135], [0.677, 1.876, 9.739], [13.172, 6.886, 0.058], [7.219, 4.268, 1.407], [11.352, 5.276, 6.126], [10.711, 0.156, 10.652], [10.117, 8.804, 12.001], [7.743, 1.389, 9.09]], "Se": [[0.559, 1.359, 13.184], [5.91, 6.105, 5.824], [1.042, 11.801, 11.016], [6.804, 2.581, 4.953], [9.973, 11.275, 9.615], [13.019, 1.078, 3.661], [7.428, 1.895, 1.43], [5.078, 5.155, 2.306], [10.328, 3.195, 5.581], [7.959, 9.743, 6.7], [6.188, 3.326, 8.895], [7.041, 13.172, 7.428], [13.159, 5.172, 4.526], [11.084, 3.464, 1.705], [8.652, 5.623, 2.77], [6.468, 8.946, 3.488], [9.235, 9.49, 0.864], [2.516, 4.462, 7.901], [4.699, 12.705, 13.064], [10.038, 1.823, 8.901], [2.975, 1.375, 10.23], [10.274, 13.185, 0.791], [7.146, 0.773, 11.282]], "Te": [[1.468, 5.068, 0.909], [4.32, 6.426, 9.929], [12.772, 8.173, 2.326], [3.585, 1.032, 6.258], [12.271, 5.186, 8.545], [6.036, 10.298, 10.214], [7.679, 4.582, 12.141], [10.496, 11.118, 4.346], [10.841, 6.247, 12.452]]}}, "structure_relaxed_by_dft": {"cubic_cell_side_angstrom": 13.301, "positions_angstrom": {"As": [[2.383, 9.229, 8.974], [0.691, 8.349, 11.742], [6.419, 7.614, 13.036], [0.028, 9.621, 8.143], [2.728, 11.892, 1.011], [3.784, 10.107, 5.971], [5.864, 12.259, 3.294], [5.889, 2.97, 11.299], [3.028, 11.443, 7.97], [5.294, 8.17, 8.867], [3.373, 12.63, 3.257], [12.776, 10.446, 12.268], [0.767, 11.661, 6.888], [9.186, 8.224, 7.729], [13.095, 10.721, 1.505], [0.333, 8.303, 6.089], [1.51, 10.159, 4.926], [3.485, 7.925, 7.125], [3.16, 9.502, 1.396], [6.478, 11.785, 0.951], [12.923, 3.002, 11.765], [4.078, 6.993, 12.568], [13.058, 12.948, 9.396], [9.718, 7.13, 5.513], [1.435, 4.584, 11.857], [0.445, 3.228, 7.66], [2.997, 9.178, 12.252], [3.482, 1.715, 2.499], [7.465, 6.9, 9.047], [2.936, 2.872, 4.635]], "Ge": [[10.711, 11.05, 1.956], [11.513, 8.804, 4.9], [3.819, 2.404, 8.276], [6.652, 6.588, 3.427], [11.924, 1.263, 1.488], [8.032, 11.299, 8.371], [5.145, 4.024, 4.455], [11.773, 3.28, 3.833], [5.636, 9.471, 1.151], [7.83, 8.432, 11.084], [5.897, 1.343, 2.851], [0.633, 1.904, 9.808], [13.006, 6.958, 0.229], [7.361, 4.345, 1.109], [11.32, 5.36, 6.174], [10.617, 13.035, 10.374], [10.137, 8.98, 12.132], [7.755, 1.359, 8.979]], "Se": [[0.328, 1.106, 13.176], [5.937, 5.95, 5.612], [1.197, 11.782, 10.952], [6.956, 2.554, 4.592], [10.356, 11.386, 8.508], [12.888, 1.181, 3.686], [7.154, 1.995, 0.92], [5.137, 5.1, 2.142], [10.329, 3.233, 5.697], [7.572, 9.663, 6.693], [6.149, 3.313, 8.808], [7.044, 13.184, 7.295], [13.008, 5.236, 4.431], [10.915, 3.421, 1.615], [8.686, 5.639, 2.658], [6.312, 8.888, 3.422], [9.248, 9.383, 1.158], [2.601, 4.347, 7.65], [4.608, 12.669, 13.068], [9.993, 1.941, 9.091], [2.993, 1.441, 10.237], [10.048, 13.157, 1.094], [6.95, 0.78, 11.129]], "Te": [[1.228, 5.091, 1.067], [4.061, 6.182, 10.12], [13.021, 8.345, 2.611], [3.645, 0.869, 6.2], [12.426, 5.298, 8.57], [6.817, 10.852, 10.608], [7.901, 4.629, 11.835], [10.631, 11.203, 4.588], [10.737, 6.365, 12.451]]}}, "run_times": ["a learned potential's quench at 0.5 K/ps in LAMMPS, 4 melts to a run, 4 runs (399 to 400 atoms): 7,471 to 8,885 s each on 4 vCPUs (AMD EPYC).", "a learned potential's quench of 6 small cells in LAMMPS (78 atoms): 320 s on 4 vCPUs (AMD EPYC).", "r²SCAN-D3 relaxation, 6 runs (78 to 80 atoms): 127 to 554 s each on 16 vCPUs (AMD EPYC, Intel Xeon).", "r²SCAN-D3 single point, 6 runs (78 to 80 atoms): 9 to 18 s each on 16 vCPUs (AMD EPYC).", "HSE06 single point, 6 runs (78 to 80 atoms): 30 to 54 s each on 16 vCPUs (AMD EPYC, Intel Xeon)."]}